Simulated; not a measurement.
{"series": "Adsorption of the compounds SiX4 on AlN(0001), with NH₂ on three in four of the top Al atoms and NH₃ on the rest, beyond DFT", "what_changes": "the ligands", "about": "These values are gathered from the members' own records, and the series may have further members that aren't given here. A pair of members is compared in the methods that have both. The methods disagree on it if two put it in opposite orders, each by more than any stated margin, and it's otherwise too close to tell if one is within that margin. Signs are counted likewise. A percentage is null where the mean size is within the margin. Agreement between methods doesn't show that they're right.", "quantities": [{"quantity": "adsorption energy, in eV", "methods_and_checks": ["Plane-wave PAW DFT, with one adsorbate in a periodic slab's cell. A learned potential proposed the poses, r²SCAN+rVV10 relaxed the best, and the other functionals took its lowest structure, which they relaxed again on metals and left as it was elsewhere, so another form may be lower in them. Each value is for the lowest structure found in which the adsorbate stays whole, counted from the clean slab and the free adsorbate, and is negative for binding. A member that reacted in every start, or in effect in its lowest structure, is missing. Reactions weren't searched for and no barrier was calculated, so a member with no remark on a lower product may be only metastable too. Members can also differ in their cell, as each one's coverage shows, and unlike surfaces in their slab's thickness and in how fully they're ended. The methods beyond DFT are single points on r²SCAN+rVV10's structures. The RPA takes the whole slab and PBEsol's orbitals, and rSE adds renormalised single excitations. A CCSD(T)-corrected value is RPA+rSE's on the slab, or failing that r²SCAN+rVV10's, plus CCSD(T)'s difference from it on a capped cluster."], "members": [{"member": "SiH4", "note": "1.0 per nm²; no bond to the surface; in r²SCAN+rVV10 its class is unchecked against measurements; in RPA+rSE its class is unchecked against measurements", "RPA+rSE": -0.2, "RPA": -0.14, "r²SCAN+rVV10": -0.23, "rev-vdW-DF2": -0.2, "RPBE-D3": -0.23, "HSE06-D3": -0.27, "ωB97M-V": -0.26}, {"member": "SiCl4", "note": "1.0 per nm²; no bond to the surface; the search also met a lower product of a reaction, at -1.38 eV in r²SCAN+rVV10; in r²SCAN+rVV10 its class is unchecked against measurements; in RPA+rSE its class is unchecked against measurements", "RPA+rSE": -0.35, "RPA": -0.26, "r²SCAN+rVV10": -0.4, "rev-vdW-DF2": -0.35, "RPBE-D3": -0.39, "HSE06-D3": -0.47, "ωB97M-V": -0.44}], "agreement": {"margin": 0.05, "all methods": {"on_each_member's_sign": {"agree": 2, "disagree": 0}, "on_each_pair's_order": {"agree": 1, "disagree": 0}}, "RPA against RPA+rSE": {"on_each_member's_sign": {"agree": 2, "disagree": 0}, "on_each_pair's_order": {"agree": 1, "disagree": 0}, "mean_difference": 0.075, "mean_absolute_difference_as_percent_of_the_mean_size": 27.3, "mean_absolute_difference_in_changes_between_members_as_percent_of_their_mean_size": 20.0}, "r²SCAN+rVV10 against RPA+rSE": {"on_each_member's_sign": {"agree": 2, "disagree": 0}, "on_each_pair's_order": {"agree": 1, "disagree": 0}, "mean_difference": -0.04, "mean_absolute_difference_as_percent_of_the_mean_size": 14.5, "mean_absolute_difference_in_changes_between_members_as_percent_of_their_mean_size": 13.3}, "rev-vdW-DF2 against RPA+rSE": {"on_each_member's_sign": {"agree": 2, "disagree": 0}, "on_each_pair's_order": {"agree": 1, "disagree": 0}, "mean_difference": 0.0, "mean_absolute_difference_as_percent_of_the_mean_size": 0.0, "mean_absolute_difference_in_changes_between_members_as_percent_of_their_mean_size": 0.0}, "RPBE-D3 against RPA+rSE": {"on_each_member's_sign": {"agree": 2, "disagree": 0}, "on_each_pair's_order": {"agree": 1, "disagree": 0}, "mean_difference": -0.035, "mean_absolute_difference_as_percent_of_the_mean_size": 12.7, "mean_absolute_difference_in_changes_between_members_as_percent_of_their_mean_size": 6.7}, "HSE06-D3 against RPA+rSE": {"on_each_member's_sign": {"agree": 2, "disagree": 0}, "on_each_pair's_order": {"agree": 1, "disagree": 0}, "mean_difference": -0.095, "mean_absolute_difference_as_percent_of_the_mean_size": 34.5, "mean_absolute_difference_in_changes_between_members_as_percent_of_their_mean_size": 33.3}, "ωB97M-V against RPA+rSE": {"on_each_member's_sign": {"agree": 2, "disagree": 0}, "on_each_pair's_order": {"agree": 1, "disagree": 0}, "mean_difference": -0.075, "mean_absolute_difference_as_percent_of_the_mean_size": 27.3, "mean_absolute_difference_in_changes_between_members_as_percent_of_their_mean_size": 20.0}}}]}